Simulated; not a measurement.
{"formula": "Ra3AlO5", "space_group": "I4/mcm", "property": "orbital make-up of the electronic states", "method": {"name": "r²SCAN, with Löwdin's projections of the states", "program": "our DFT code", "known_error": "In our tests on 61 crystals, our DFT code and VASP agreed within 0.05 eV on a centre and 1 point on a share nine times in ten, but another choice of orbitals often changes a share by 10 to 60% of itself, and typically moves a centre by 0.1 eV, or by 0.3 for an early metal's d and 0.7 for a metal's p."}, "notes": ["Our DFT code projects the states on free atoms' orbitals, made orthogonal by Löwdin's method, and our own script averages over energy, so counts and shares are approximate.", "A shell's centre is the mean energy of the middle 80% of its filled states, over all its element's atoms, and its marks are the means around their 10% and 90% points. Its count includes its share of the bonds, so a formally empty shell has one too.", "What a shell has below the lowest energy that is counted, as in the 2s bands of N, O and F, is left out, so its count can be short.", "Energies are from the Fermi level, and states are counted down to −12 eV. A shell may have gaps between its marks, so its centre is a mean and needn't be a level. Weight in a distant band can pull a mark far out, and the centre too.", "Densities of states are of both spins, and are converged to about 5%, except beside narrow peaks and in dips. Those at the Fermi level are averaged over about 0.1 eV, so beside a steep edge they take in its tail.", "The rest of the states lies in shells that aren't named, such as most elements' outer s, or in no orbital, as between the atoms. Most metals' empty p shells aren't projected on, so their neighbours' counts and shares take in part of that weight.", "The empty d shell of Ra is projected on for the shares, and not for the counts.", "The d shell of Ra is wide enough to take in part of the neighbours' states, so its weight at the Fermi level can be too high.", "The values leave out spin–orbit coupling.", "The remaining notes are on the crystal's structure and ground state.", "Nearly all the compounds of Ra from which the hull is built are copies of like elements' compounds, so a missing competing phase is likelier than usual.", "r²SCAN can give a metal moments that are too large, or that the real one lacks, and can choose the wrong order."], "caution": "The crystal's structure or ground state is in some doubt; see the notes after the results.", "values": {"filled_shells": {"Al 3p": {"electrons_per_atom": 0.7, "centre_eV": -2.53, "lower_mark_eV": -7.3, "upper_mark_eV": -1.5}, "O 2p": {"electrons_per_atom": 5.3, "centre_eV": -1.38, "lower_mark_eV": -3.1, "upper_mark_eV": -0.5}}, "states_at_the_fermi_level_per_eV_per_atom": 0.48, "mean_states_per_eV_per_atom_in_ranges_from_the_fermi_level": {"−1.5 to 0 eV": 1.27, "−0.3 to 0 eV": 0.38, "0 to 0.3 eV": 0.34, "0 to 1.5 eV": 0.074}, "shares_at_the_fermi_level_percent": {"O 2p": 91, "Ra 6d": 4, "the rest": 5}, "states_at_the_fermi_level_per_eV_per_atom_of_its_element": {"Ra 6d": 0.051, "Al 3p": 0.003, "O 2p": 0.79}}, "structure": {"cell": {"a": 7.445, "c": 11.885}, "sites": [["Ra", "4a", 0, 0, 0.25], ["Ra", "8h", 0.1779, 0.6779, 0], ["Al", "4b", 0, 0.5, 0.25], ["O", "4c", 0, 0, 0], ["O", "16l", 0.1314, 0.6314, 0.343]], "relaxed_in": "r²SCAN", "starting_structure": "a guess, made by putting other elements into another crystal's structure, with its cell estimated from like compounds, by learned potentials and a fit to DFT's volumes"}, "ground_state": {"method": "r²SCAN", "program": "our DFT code", "energy_above_hull_meV_per_atom": 48, "magnetic_order": "ferromagnetic"}, "notes_on_the_results": {"notes": ["Within 1.5 eV of the Fermi level the density of states, per eV and atom and averaged over about 0.1 eV, is highest (2.02) at −0.75 eV. It stays above half of that from −1.58 to −0.43 eV, which reaches beyond those 1.5 eV. Within 1.5 eV of the Fermi level it is lowest (0.000) at the upper end of that range.", "The remaining notes are on the crystal's structure and ground state.", "The crystal's carriers and moments are those of holes in its anions' p bands. A functional without exact exchange spreads such holes too far, and so can a hybrid on the same symmetric structure. A real crystal would probably trap them, on single anions or in bonds between two, and not be a magnetic metal."]}, "run_times": {"this_property": ["Our DFT code, r²SCAN single point with density of states, 2 runs (18 atoms, 6×6×6 k-mesh, 11×11×11 k-mesh for the density of states, spin-polarised): 2.0 to 2.2 min each on 16 vCPUs (Intel Xeon).", "Of these, the runs added for the analysis of the shells (methods run: r²SCAN) used 33 vCPU-minutes.", "Of these, the runs added for the analysis of the Fermi level (methods run: r²SCAN) used 36 vCPU-minutes.", "A calculation may also rest on runs that weren't added for it."]}}